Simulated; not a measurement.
{"subject": "Segregation of F to the Σ5 (210)[001] symmetric tilt boundary of Au (fcc)", "series": ["Guests at the Σ5 (210)[001] symmetric tilt boundary of Au (fcc), in which the guest changes", "F at the grain boundaries of Au (fcc), in which the boundary changes", "F at the Σ5 (210)[001] symmetric tilt boundary of fcc metals, in which the host changes"], "method": "Plane-wave PAW r²SCAN, at a cutoff of 570 eV, with no spin–orbit coupling, zero-point energy or entropy. The periodic cell has 116 sites and one guest for every 0.76 nm² of the boundary, 8.2 Å from its images. Its size is fixed, and its second boundary, whose atoms are held, is 13.7 Å away. The learned potential PET-MAD proposed forms at the boundary from 82 starts. r²SCAN relaxed 8 of those forms, mostly the likeliest to be lowest. The perfect crystal, in a cell of 108 sites, was searched likewise. The starts had the guest both on sites and in holes, and an atom that it replaces goes to the perfect crystal. The boundary has more symmetry than the whole cell, so some of the forms that were relaxed may be near copies. Only the lowest of any that match is listed. A guest beside a vacancy wasn't tried, and a large one may lie lower there. Relaxations ran to 0.015 eV/Å, looser than the program's default, on 5 k-points with a Gaussian smearing of 0.25 eV. Each energy is a single point on 26 k-points, at a smearing of 0.15 eV, with a search for lower electronic states, extrapolated to no smearing. In those the program solves a few k-points and interpolates to the rest, which isn't its default, and the search's trials take a coarser mesh. The other cells' meshes are about as dense. The other methods are such single points on r²SCAN's lowest structures, scaled to their own volume of Au: PBEsol (510 eV, lengths × 0.9893) and RPBE (510 eV, lengths × 1.0183). Neighbours are an element's atoms up to 1.25 times as far as its nearest. A segregation energy is a form's energy less that of the guest's lowest form in the perfect crystal, so a negative one means that the boundary binds it. Whether the guest would dissolve or precipitate isn't tested.", "known_errors": "In our tests on 14 cases in metals, twice the area moved the lowest segregation energy by 0.04 eV on average (6% of the mean size, and at most 0.20 eV), and the change in the work of separation by 0.05 eV on average (5% of the mean size, and at most 0.39 eV). Harder searches on other potentials found a form over 0.05 eV lower, in the bulk or at the boundary, in none of 40 random cases, and on the faces in 1 of 40.", "lab_check": "This sort missed its lab check, of segregation energies in metals. Differences between guests' enthalpies in one metal were off by 0.43 eV, or 139% of their measured size. The median of three of our higher-energy boundaries stood for a polycrystal. Ours is the lowest site's energy at 0 K, while a measurement is made hot, and averages over many sites.", "clean_boundary": {"method": "r²SCAN", "crystal": "fcc", "sigma": 5, "disorientation_deg": 36.87, "energy_J_m2": 0.393, "excess_volume_A": 0.35, "work_of_separation_J_m2": 1.65, "roomiest_hole_radius_A": 2.23, "roomiest_hole_radius_in_the_bulk_A": 2.06, "repeat_in_coincidence_cells": 4, "found_by": "A search of 22,169 trials on interatomic potentials, ranked by the learned PET-MAD, varied the grains' slide, the boundary's number of atoms and its repeat, at the crystal's composition. r²SCAN relaxed the lowest candidates, and this is the lowest of those that ended soundly, or the simplest that ties with it. Another form lies within 3% of its energy."}, "in_the_perfect_crystal": [{"form": "in place of Au", "r²SCAN": {"site_without_the_guest": {"neighbours": "12 Au at a mean 2.92 Å", "Voronoi_volume_A3": 17.5}, "guest_to_neighbours_A": {"Au": [2.88, 2.88, 2.88, 2.88, 2.88, 2.88, 2.88, 2.88, 2.88, 2.88, 2.88, 2.89]}, "guest_Voronoi_volume_A3": 16.9, "largest_move_of_the_host_A": 0.04, "guest_Bader_charge_e": -0.7}}, {"form": "interstitial", "r²SCAN": {"nearest_site_of_the_clean_cell_A": 1.78, "guest_to_neighbours_A": {"Au": [2.25, 2.25, 2.25, 2.25]}, "guest_Voronoi_volume_A3": 15.1, "largest_move_of_the_host_A": 0.47, "guest_Bader_charge_e": -0.68, "above_the_lowest_eV": 0.92}}], "at_the_boundary": [{"form": "in place of Au, 1.3 Å from the plane", "r²SCAN": {"site_without_the_guest": {"neighbours": "12 Au at a mean 3.02 Å", "Voronoi_volume_A3": 19.2}, "guest_off_that_site_A": 0.47, "guest_to_neighbours_A": {"Au": [2.35, 2.36]}, "guest_Voronoi_volume_A3": 18.6, "largest_move_of_the_host_A": 0.33, "guest_Bader_charge_e": -0.69, "segregation_energy_eV": -0.34}}, {"form": "in place of Au, 3.1 Å from the plane", "r²SCAN": {"site_without_the_guest": {"neighbours": "11 Au at a mean 2.92 Å", "Voronoi_volume_A3": 18.7}, "guest_off_that_site_A": 0.57, "guest_to_neighbours_A": {"Au": [2.51, 2.51, 2.57, 2.88, 3.0, 3.02]}, "guest_Voronoi_volume_A3": 18.4, "largest_move_of_the_host_A": 0.4, "guest_Bader_charge_e": -0.69, "segregation_energy_eV": -0.24}}, {"form": "in place of Au, 0.7 Å from the plane", "r²SCAN": {"site_without_the_guest": {"neighbours": "11 Au at a mean 2.93 Å", "Voronoi_volume_A3": 18.3}, "guest_off_that_site_A": 0.73, "guest_to_neighbours_A": {"Au": [2.35, 2.48, 2.52, 2.61, 2.85]}, "guest_Voronoi_volume_A3": 17.6, "largest_move_of_the_host_A": 0.37, "guest_Bader_charge_e": -0.69, "segregation_energy_eV": -0.15}}, {"form": "in place of Au, 1.4 Å from the plane", "r²SCAN": {"site_without_the_guest": {"neighbours": "11 Au at a mean 2.95 Å", "Voronoi_volume_A3": 18.9}, "guest_off_that_site_A": 0.49, "guest_to_neighbours_A": {"Au": [2.33, 2.64, 2.7, 2.87]}, "guest_Voronoi_volume_A3": 18.3, "largest_move_of_the_host_A": 0.43, "guest_Bader_charge_e": -0.69, "segregation_energy_eV": -0.13}}, {"form": "in place of Au, 2.5 Å from the plane (the tightest site)", "r²SCAN": {"site_without_the_guest": {"neighbours": "11 Au at a mean 2.87 Å", "Voronoi_volume_A3": 17.2}, "guest_off_that_site_A": 0.33, "guest_to_neighbours_A": {"Au": [2.44, 2.46, 2.72, 2.79, 2.8, 2.82, 2.82, 2.94]}, "guest_Voronoi_volume_A3": 16.2, "largest_move_of_the_host_A": 0.19, "guest_Bader_charge_e": -0.68, "segregation_energy_eV": -0.12}}, {"form": "in place of Au, 0.6 Å from the plane (the roomiest site)", "r²SCAN": {"site_without_the_guest": {"neighbours": "12 Au at a mean 3.07 Å", "Voronoi_volume_A3": 20.0}, "guest_off_that_site_A": 0.57, "guest_to_neighbours_A": {"Au": [2.45, 2.48, 2.73, 2.8]}, "guest_Voronoi_volume_A3": 19.8, "largest_move_of_the_host_A": 0.14, "guest_Bader_charge_e": -0.69, "segregation_energy_eV": -0.06}}], "lowest_form": {"segregation_energy_eV": {"r²SCAN": -0.34, "PBEsol": -0.46, "RPBE": -0.34}, "agreement": "The methods agree on the sign. In r²SCAN, PBEsol and RPBE the boundary binds the guest. They span 0.12 eV, or 26% of the largest."}, "cohesion": {"method": "The cell is parted at the weakest cut that was found for the clean boundary (others may be as weak) by 13 Å of vacuum, with a dipole correction, and relaxed. The change in the work of separation is the guest's energy on the faces less that in its lowest form at the boundary (Rice and Wang's measure), so a positive one strengthens it and a negative one embrittles it. This is ideal brittle parting, with no plasticity, and it matters only as far as the guest gathers there. r²SCAN relaxed 5 of the potential's forms on the faces.", "lab_check": "This sort passed its lab check, of the sign of a guest's effect on cohesion in metals. Most of those measurements are loose, and the size of the change is unchecked.", "with_the_guest_in_its_lowest_form_on_or_just_under_either_face": {"form": "added, 1.3 Å beyond the outermost plane of a face", "r²SCAN": {"guest_to_neighbours_A": {"Au": [2.17, 2.2]}, "largest_move_of_the_host_A": 0.26, "guest_Bader_charge_e": -0.64, "change_in_work_function_eV": 0.64, "segregation_energy_eV": -1.15}, "change_in_work_of_separation_eV_per_guest": {"r²SCAN": -0.8, "PBEsol": -1.01, "RPBE": -0.87}, "at_this_coverage": {"r²SCAN": {"J_m2": -0.17, "percent_of_the_clean_work": -10.2}}, "agreement": "The methods agree on the sign. In r²SCAN, PBEsol and RPBE it lowers the work of separation of the boundary. They span 0.21 eV, or 21% of the largest."}, "with_the_guest_left_where_that_cut_finds_it": {"form": "0.7 Å beyond the outermost plane of a face, with one Au site left empty 2.6 Å away", "r²SCAN": {"site_without_the_guest": {"neighbours": "7 Au at a mean 2.81 Å"}, "guest_off_that_site_A": 2.64, "guest_to_neighbours_A": {"Au": [2.16, 2.24]}, "largest_move_of_the_host_A": 0.46, "guest_Bader_charge_e": -0.64, "change_in_work_function_eV": 0.56, "segregation_energy_eV": -0.78}, "change_in_work_of_separation_eV_per_guest": {"r²SCAN": -0.44, "PBEsol": -0.62, "RPBE": -0.58}, "at_this_coverage": {"r²SCAN": {"J_m2": -0.09, "percent_of_the_clean_work": -5.6}}, "agreement": "The methods agree on the sign. In r²SCAN, PBEsol and RPBE it lowers the work of this parting, which isn't the easiest. They span 0.18 eV, or 29% of the largest."}}, "structure": {"about": "The lowest form at the boundary, relaxed in r²SCAN, in Å, from the guest outwards. The boundary is normal to z.", "cell": [[8.249, 0.0, 0.0], [0.0, 9.223, 0.0], [0.0, 0.0, 27.448]], "atoms": "F 0.00 0.00 0.00; Au -0.02 2.32 0.38; Au -0.02 -1.93 1.34; Au 2.14 1.59 -1.29; Au -2.17 1.60 -1.29; Au -0.02 0.64 -3.03; Au 2.08 -0.16 2.32; Au -2.12 -0.16 2.31; Au 2.03 -1.14 -2.13; Au -2.07 -1.14 -2.13; Au -0.02 -2.92 -1.29; Au 2.60 -2.14 0.44; Au -2.64 -2.15 0.44; Au -0.02 1.72 3.12; Au 2.60 2.44 1.38; Au -2.64 2.45 1.37; Au -0.02 3.41 -2.23; Au 4.11 0.24 0.22; Au -0.02 -1.09 4.07; Au -0.03 -2.06 -4.06; Au 2.06 -2.97 3.08; Au -2.11 -2.97 3.09; Au 1.96 4.46 -0.37; Au -2.01 4.45 -0.39; Au -0.04 4.56 1.97; Au 4.10 0.58 -3.06; Au 2.03 2.49 -4.05; Au -2.08 2.49 -4.05; Au 2.02 -0.25 -4.93; Au -2.08 -0.25 -4.94; Au 4.10 -3.12 -1.60; Au 1.97 -3.94 -3.20; Au -2.03 -3.94 -3.21; Au 1.98 0.74 5.07; Au -2.03 0.73 5.08; Au 4.11 1.55 3.47; Au 2.03 3.52 3.94; Au -2.07 3.52 3.94; Au 4.10 3.40 -2.24; Au 4.10 -1.23 4.11; Au -0.03 1.59 -5.88; Au 4.10 -4.37 1.64; Au 4.10 -2.08 -4.19; Au -0.03 -3.90 4.89; Au -0.03 2.60 5.93; Au 2.03 -2.07 5.90; Au -2.08 -2.08 5.90; Au -0.02 4.36 -5.02; Au -0.02 -0.22 6.88; Au -0.04 -1.17 -6.87; Au 2.01 -3.00 -5.97; Au -2.08 -3.00 -5.97; Au 4.09 1.58 -5.86; Au 4.10 -3.98 4.85; Au 4.10 2.59 6.03; Au 4.09 4.37 -5.00; Au -2.10 3.45 -6.81; Au 2.03 3.44 -6.84; Au 2.02 0.65 -7.69; Au 4.09 -0.21 6.86; Au -2.09 0.65 -7.74; Au 4.09 -1.16 -6.89; Au 2.02 1.65 7.82; Au -2.08 1.65 7.82; Au -0.04 -3.00 7.72; Au 2.03 4.40 6.77; Au -2.09 4.40 6.78; Au -0.03 -3.92 -7.81; Au -2.10 -1.14 8.66; Au 2.04 -1.15 8.69; Au -0.09 2.53 -8.64; Au 4.10 -3.00 7.70; Au -2.10 -2.09 -8.74; Au 2.02 -2.03 -8.78; Au -0.04 3.47 8.72; Au 4.08 -3.92 -7.79; Au -0.02 -0.25 -9.67; Au -0.03 0.71 9.65; Au -4.11 2.52 -8.63; Au 4.09 3.48 8.74; Au 4.06 -0.25 -9.68; Au 4.08 0.71 9.65; Au 2.03 -3.94 9.53; Au -2.09 -3.94 9.59; Au 2.02 1.73 -10.28; Au -0.09 -2.07 10.48; Au -2.11 4.35 -9.61; Au 2.02 4.45 -9.63; Au -2.11 1.54 -10.57; Au 0.05 -2.98 -10.61; Au -2.10 2.53 10.59; Au 2.02 2.60 10.63; Au -4.11 -2.08 10.48; Au -2.11 -0.25 11.46; Au 2.02 -0.15 11.48; Au -2.10 -1.19 -11.46; Au 3.99 -2.98 -10.61; Au -0.09 3.37 -11.45; Au -0.01 4.37 11.52; Au 0.49 0.72 -12.30; Au 2.02 -1.68 -12.19; Au 0.05 1.64 12.46; Au -4.12 3.37 -11.45; Au 2.02 -2.87 12.13; Au 3.54 0.71 -12.31; Au -2.10 -3.07 12.42; Au 4.06 4.37 11.52; Au -2.11 -3.84 -12.24; Au 3.99 1.64 12.45; Au -0.09 -1.24 13.29; Au -2.11 0.77 -13.36; Au 0.49 -3.89 -13.30; Au 2.02 2.93 -13.41; Au -2.10 3.42 13.31; Au -4.12 -1.24 13.30; Au 3.54 -3.90 -13.29"}, "run_times": ["relaxations with the learned potential PET-MAD, which propose the guest's sites, 4 runs (108 to 116 atoms): 119 to 522 s each on 16 vCPUs (AMD EPYC, Intel Xeon).", "r²SCAN relaxation (108 atoms): 144 s on 8 vCPUs (AMD EPYC).", "r²SCAN relaxation, 4 runs (108 to 116 atoms): 167 to 267 s each on 16 vCPUs (AMD EPYC, AMD EPYC 9755).", "r²SCAN relaxation, 18 runs (108 to 117 atoms): 11 to 29 s each on one H100.", "r²SCAN single point, with a search for lower electronic states, in the DFT code (108 atoms): 46 s on one H200.", "r²SCAN single point, with a search for lower electronic states, in the DFT code, 2 runs (108 to 109 atoms): 207 to 424 s each on 16 vCPUs (AMD EPYC, AMD EPYC 9755).", "PBEsol stresses of the perfect crystal, for its lattice, in the DFT code (1 atoms): 5 s on 16 vCPUs (AMD EPYC).", "PBEsol single point, with a search for lower electronic states, in the DFT code, 7 runs (108 to 117 atoms): 25 to 48 s each on one H100.", "RPBE stresses of the perfect crystal, for its lattice, in the DFT code (1 atoms): 8 s on 16 vCPUs (AMD EPYC).", "RPBE single point, with a search for lower electronic states, in the DFT code, 7 runs (108 to 117 atoms): 15 to 37 s each on one H100.", "r²SCAN single point, with a search for lower electronic states, in the DFT code, 12 runs (116 to 117 atoms): 44 to 74 s each on one H100."]}